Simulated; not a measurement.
{"formula": "Ti2Ni2Al", "space_group": "P4_2/mnm", "property": "plasma frequency and Fermi velocity", "method": {"name": "r²SCAN", "program": "The DFT code and BoltzTraP2 26.3.1", "known_error": "In our tests on 28 metals, its plasma frequencies missed the measured ones by 13% in the median and were mostly too high, most of all in the magnets Fe and FeSn, at 1.7 and 2.6 times the measured."}, "notes": ["BoltzTraP2 interpolated the bands from 504 irreducible k-points. The sums over the Fermi surface are at 300 K, without spin–orbit coupling. The plasma frequency is Drude's, unscreened. All electrons are taken to have one mean free path λ, which isn't calculated. Correlations that make electrons heavier are left out."], "structure": {"cell": {"a": 6.712, "c": 6.113}, "sites": [["Ti", "4f", 0.1573, 0.1573, 0], ["Ti", "4g", 0.3175, 0.6825, 0], ["Ni", "8j", 0.371, 0.371, 0.2217], ["Al", "4d", 0, 0.5, 0.25]], "relaxed_in": "r²SCAN", "starting_structure": "a guess, made by putting other elements into another crystal's structure, and relaxing or resizing it with learned potentials"}, "values": {"plasma_frequency_eV": 3.11, "rms_fermi_velocity_1e5_m_per_s": 2.96, "resistivity_times_mean_free_path_1e-16_ohm_m2": 15.6, "lowest_plasma_frequency_eV": 2.2, "highest_plasma_frequency_eV": 4.4, "resistivity_times_mean_free_path_along_best_axis_1e-16_ohm_m2": 8.23, "resistivity_times_mean_free_path_along_worst_axis_1e-16_ohm_m2": 28.5}, "ground_state": {"method": "r²SCAN", "program": "dft", "energy_above_hull_meV_per_atom": 0, "magnetic_order": "none"}, "notes_on_the_results": {"notes": ["The plasma frequency is 2.20 eV in the ab plane and 4.40 along c, with a root mean square of 3.11. On their own k-mesh, these sums have 0.58 states per eV and atom at the Fermi level.", "The resistivity times λ is 28.5 × 10⁻¹⁶ Ω m² in the ab plane and 8.23 along c, with a harmonic mean of 15.6."]}, "run_times": {"this_property": ["r²SCAN single point with band energies, 7 runs (20 atoms, 180 k-points): from 8 s (bands at 36 k-points) to 64 s (bands at 504 k-points) on 16 vCPUs, summing to 3.5 min.", "BoltzTraP2, band interpolation and Boltzmann transport, 4 runs (20 atoms, 10 bands): from 4 s (36 irreducible k-points) to 6 s (504 irreducible k-points) on 4 vCPUs (AMD EPYC), summing to 19 s.", "Together these used 56 vCPU-minutes."]}}